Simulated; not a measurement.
{"formula": "LaNi4Ag", "space_group": "P-6m2", "property": "magnetic ground state among collinear orders", "method": {"name": "r²SCAN", "program": "dft", "known_error": "On metals of V to Ni other than oxides and halides in our tests, it told rightly whether a magnet has a net moment or is an antiferromagnet in 82 of 96, made strong magnets' net moments 14% too large on average, and gave moments to 13 of 22 that have no magnetic order. Its competing phases and elements may have used any of our builds. Put on one zero, their energies agreed within 0.13 meV per atom in nine of ten, but about one magnetic run in fifty ended in another state."}, "notes": ["The moments are spins alone, and a site's is that within a sphere whose radius is about 0.4 of its atom's shortest bond.", "A label such as Ni1 counts that element's sites, in the structure's order.", "Moments that are too large can reverse the polarisation's sign, as they do in iron.", "In our tests r²SCAN made most magnetic metals' net moments too large, a few by over half. A weak moment can be several times too large, and even a large one may not be real."], "caution": "Some of these results are doubtful; see the notes after them.", "values": {"magnetic_order": "ferromagnetic", "kind_of_order_is_decided_in_this_method": true, "net_moment_μB_per_formula_unit": 1.13, "magnetisation_T": 0.14, "site_moments_μB": {"La": -0.07, "Ni1": 0.36, "Ni2": 0.37}, "spin_polarisation_at_fermi_level_percent": -57, "list_of_orders": [{"order": "parallel spins", "energy_meV_per_magnetic_atom": 0}, {"order": "spins opposed in 2/3 of the Ni2–Ni2 pairs at 2.70 Å and none at 4.05 Å (0.2 μB on Ni)", "energy_meV_per_magnetic_atom": 12.7}, {"order": "spins opposed in none of the Ni2–Ni2 pairs at 2.70 Å and all at 4.05 Å (0.2 μB on only 3/4 of the Ni)", "energy_meV_per_magnetic_atom": 14.0}, {"order": "no moments", "energy_meV_per_magnetic_atom": 15.4}]}, "structure": {"cell": {"a": 5.138, "c": 4.048}, "sites": [["La", "1a", 0, 0, 0], ["Ni", "1c", "1/3", "2/3", 0], ["Ni", "3k", 0.4916, 0.5084, 0.5], ["Ag", "1e", "2/3", "1/3", 0]], "relaxed_in": "r²SCAN", "starting_structure": "a guess, made by putting other elements into another crystal's structure, and relaxing or resizing it with learned potentials"}, "ground_state": {"method": "r²SCAN", "program": "dft", "energy_above_hull_meV_per_atom": 117}, "notes_on_the_results": {"notes": ["By their coarse meshes of k-points, the list's energies can be several meV off.", "The polarisation is averaged over about 0.1 eV, and is negative since it favours the minority spin.", "DFT often gives a metal weak moments that the real one lacks, so this one's may not be real.", "This is the lowest state found from eight collinear starts. The list's distances and energies, per Ni, are from rougher runs with fewer k-points, on the structure relaxed from parallel spins. With the two compared states relaxed and with the full k-points, the best other state lies 12.6 meV per Ni higher."]}}